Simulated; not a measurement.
{"material": "Pm-3m LaPd₃(100) on Pnma YF₃(010)", "family": "metals on semiconductors and insulators", "design": {"substrate": "YF3", "film": "LaPd3", "fit": 1}, "method": "One abrupt interface between two stoichiometric slabs in vacuum, at 0 K, with the film strained to the substrate. Indices are on the axes of each space group's standard setting. Each crystal was relaxed beforehand in r²SCAN+rVV10 in VASP. The learned potential PET-MAD ranked its faces and endings, and with D3 chose the arrangement, and but for magnetic metals and some other magnets set the film's thinning and inner displacements and each slab's far face, which DFT holds as they are. r²SCAN+rVV10 in our DFT code (PAW, 480 eV, dipole correction) relaxed up to 6 Å on each side of the interface, and the same atoms of each slab alone, for up to three pairs of endings. The values are those of the pair with the highest work of separation less the cost of its two cuts, which is the potential's less what the bare slabs gain in DFT. Band edges are those of the unstrained bulk crystals in HSE06, plus any spin–orbit shift from r²SCAN in VASP, lined up by the atoms' potentials in each slab's middle, and followed to the interface along any field there.", "check_against_measurements": {"summary": "The barriers were compared with published measurements on 249 pairs, whatever face was measured and with a pair's two barriers related by its measured gap, and were 0.45 eV off for electrons and 0.53 for holes (root mean square), with the largest misses on wide gaps. Their differences between two substrates under one metal beat predicting none, though for electrons only narrowly without the gaps of over 5 eV, but those between two metals on one substrate didn't: they were 0.44 eV off against 0.38, though 70% of those measured at 0.2 eV or more had the right sign. The works were compared with those of 62 pairs, mostly from liquid drops on ceramics or glass and then raised by 28% (the median by which the solid metals' calculated surface energies exceed their liquids' measured surface tensions), and were 0.76 J/m² too high on average, most of all on nitrides, SiC and diamond, and their differences were worse than predicting none (1.04 against 0.54 J/m²). The dipole is unchecked. Where two metals' barriers were calculated to differ by 0.65 eV or more, the measured difference was typically a third of that, so a ranking of metals is the calculation's, and may not hold in real contacts. The 25 electron barriers that were calculated at 0.6 eV or less, with 1.5 eV or more for holes, were 0.5 eV too low on average. About a fifth of the library was added after this comparison: most of its magnets, ordered alloys and semimetals, every crystal of over 24 atoms, and those with Pr, Nd or a noble gas. Eleven electron barriers with those metals, seven of them Cr's, were then 0.77 eV off, or 0.43 without Cr on BN, which was 2.2 eV too low. Three more were stopped unfinished.", "properties": {"electron barrier": {"bar": "missed, with an error in a change of substrate of 0.63 eV, against a bar of 0.40 and 1.31 for predicting no change", "least_change_taken_as_resolved": "0.65 eV"}, "hole barrier": {"bar": "missed, with an error in a change of substrate of 0.80 eV, against a bar of 0.40 and 1.71 for predicting no change", "least_change_taken_as_resolved": "0.8 eV"}}, "failed": {"a barrier's change between two metals on one substrate": "an error of 0.44 eV, against a bar of 0.40 and 0.38 for predicting no change", "work of separation": "an error in a change of 1.04 J/m², against a bar of 0.45 and 0.54 for predicting no change"}}, "known_limit": "Against measurements of liquid metals on crystals with a gap, this method's works of separation did worse than predicting no change. They are those of ideal, clean faces, and can be many times the measured ones, above all on diamond, SiC and nitrides.", "warnings": ["Nothing tests how far the two crystals would react in time, or whether this interface could be grown. Other faces, endings or oxygen contents can give very different values."], "substrate": {"formula": "YF3", "space_group": "Pnma", "lattice_lengths_A": [6.37, 6.835, 4.34], "face": "(010)", "cells_in_the_ending": 1, "outer_planes_before_relaxing": "F₂, Y₂F₂ at 1.3 Å, F₂ at 2.6 Å", "on_the_relaxed_bare_face": "each element's outermost atom lies at a depth of 0.0 Å for F and 1.3 Å for Y", "hse06_gap_eV": 10.31, "r2scan_rvv10_gap_without_spin_orbit_coupling_eV": 8.72, "spin_orbit_coupling_included": true, "bare_ionisation_energy_eV": 10.79, "bare_electron_affinity_eV": 0.48}, "film": {"formula": "LaPd3", "space_group": "Pm-3m", "lattice_lengths_A": [4.184, 4.184, 4.184], "face": "(100)", "cells_in_the_ending": 1, "outer_planes_before_relaxing": "LaPd, Pd₂ at 2.1 Å", "on_the_relaxed_bare_face": "each element's outermost atom lies at a depth of 0.0 Å for La and 0.4 Å for Pd", "note": "The lattice lengths are the unstrained crystal's, and the bare levels the strained film's.", "bare_work_function_eV": 3.06}, "fit": "3 cells of LaPd₃(100) on 2 of YF₃(010), with [010] along [001], in 55.3 Å² and 132 atoms; the film is strained by +3.7% and +1.5% in the plane and −2.4% along its normal", "values": {"electron_barrier_eV": 2.44, "hole_barrier_eV": 7.87, "work_of_separation_J_per_m2": 0.61, "shortest_distance_across_A": 2.51, "interface_dipole_eV": 0.14}, "standard_errors": {}, "definitions": {"electron_barrier_eV": "The substrate's conduction edge less the Fermi level.", "hole_barrier_eV": "The Fermi level less the substrate's valence edge.", "work_of_separation_J_per_m2": "The energy to part the interface into two relaxed slabs, with the film still strained.", "shortest_distance_across_A": "The shortest distance between an atom of the substrate and one of the film.", "interface_dipole_eV": "How far joining raises the film's levels against the substrate's, from where a common vacuum level puts them."}, "search": ["the learned potential PET-MAD, with D3's dispersion, relaxed 32 placings of 2 pairs of endings, and has a work of separation of 0.96 J/m² for this one", "YF₃ ends, before relaxing and in one cell of its face, in F₂, Y₂F₂ at 1.3 Å, F₂ at 2.6 Å", "LaPd₃ ends, before relaxing and in one cell of its face, in LaPd, Pd₂ at 2.1 Å"], "other_endings": ["in the same DFT with LaPd₃ ending in Pd₂, LaPd at 2.1 Å, which ranks 0.13 J/m² behind: electron barrier 3.95 eV, hole barrier 6.36 eV, dipole +0.41 eV and work of separation 0.47 J/m², with a bare work function of 4.84 eV for LaPd₃ and Pd–F nearest across (its joined cell's furthest atom, of Pd, moved 0.21 Å)"], "bonding": "shortest distance across 2.51 Å (La–F, the film's atom first); contacts within 1.17 times their covalent radii and 0.7 Å of both atoms' shortest: La–F 7.2 per nm² at 2.51–2.99 Å", "structure": {"cell_A": [[4.34, 0.0, 0.0], [0.0, 12.739, 0.0], [0.0, 0.0, 46.08]], "symbols": "F F Y Y F F F F F F Y Y F F F F F F Y Y F F F F F F Y Y F F F F F F Y Y F F F F F F Y Y F F F F F F Y Y F F F F F F Y Y F F F F F F Y Y F F F F F F Y Y F F F F F F Y Y F F F F F F Y Y F F F F Pd Pd La Pd Pd Pd La Pd Pd Pd La Pd Pd Pd La Pd Pd Pd La Pd Pd Pd La Pd Pd Pd La Pd Pd Pd La Pd Pd Pd La Pd", "substrate_atoms": 96, "positions_from_the_learned_potential_A": [[2.77, 4.19, 6.91], [3.74, 1.01, 6.91], [4.0, 5.56, 8.18], [2.51, 2.38, 8.18], [0.45, 3.32, 8.14], [1.73, 0.13, 8.14], [3.79, 1.05, 9.5], [2.72, 4.24, 9.5], [0.52, 5.33, 10.33], [1.65, 2.14, 10.33], [0.27, 0.84, 11.63], [1.89, 4.02, 11.63], [3.97, 3.05, 11.63], [2.54, 6.23, 11.64], [1.66, 2.13, 12.91], [0.51, 5.31, 12.91], [2.68, 4.24, 13.78], [3.83, 1.06, 13.78], [4.07, 5.54, 15.05], [2.44, 2.35, 15.05], [0.37, 3.32, 15.05], [1.8, 0.13, 15.05], [3.83, 1.06, 16.33], [2.68, 4.24, 16.33], [0.51, 5.31, 17.19], [1.66, 2.13, 17.19], [0.27, 0.83, 18.47], [1.9, 4.02, 18.47], [3.97, 3.05, 18.47], [2.54, 6.24, 18.47], [1.66, 2.13, 19.75], [0.51, 5.31, 19.75], [2.68, 4.24, 20.61], [3.83, 1.06, 20.61], [4.08, 5.52, 21.86], [2.42, 2.34, 21.86], [0.36, 3.31, 21.94], [1.8, 0.14, 21.93], [3.82, 1.06, 23.21], [2.68, 4.23, 23.24], [0.53, 5.32, 24.12], [1.64, 2.14, 24.11], [0.28, 0.8, 25.3], [1.88, 4.02, 25.35], [3.92, 3.07, 25.46], [2.6, 6.28, 25.47], [1.55, 2.1, 26.65], [0.62, 5.46, 26.69], [2.77, 10.56, 6.91], [3.74, 7.38, 6.91], [4.0, 11.93, 8.18], [2.51, 8.74, 8.18], [0.45, 9.69, 8.14], [1.73, 6.5, 8.14], [3.79, 7.42, 9.5], [2.72, 10.61, 9.5], [0.52, 11.7, 10.33], [1.65, 8.51, 10.33], [0.27, 7.21, 11.63], [1.89, 10.39, 11.63], [3.97, 9.42, 11.63], [2.54, 12.6, 11.64], [1.66, 8.5, 12.91], [0.51, 11.68, 12.91], [2.68, 10.61, 13.78], [3.83, 7.43, 13.78], [4.07, 11.91, 15.05], [2.44, 8.72, 15.05], [0.37, 9.69, 15.05], [1.8, 6.5, 15.05], [3.83, 7.43, 16.33], [2.68, 10.61, 16.33], [0.51, 11.68, 17.19], [1.66, 8.5, 17.19], [0.27, 7.2, 18.47], [1.9, 10.39, 18.47], [3.97, 9.42, 18.47], [2.54, 12.61, 18.47], [1.66, 8.5, 19.75], [0.51, 11.68, 19.75], [2.68, 10.61, 20.61], [3.83, 7.43, 20.61], [4.07, 11.9, 21.83], [2.43, 8.7, 21.83], [0.36, 9.68, 21.93], [1.81, 6.48, 21.92], [3.83, 7.4, 23.2], [2.66, 10.61, 23.14], [0.49, 11.69, 24.05], [1.66, 8.46, 24.04], [0.28, 7.25, 25.31], [1.87, 10.37, 25.2], [3.91, 9.44, 25.32], [2.58, 12.6, 25.39], [1.53, 8.68, 26.66], [0.66, 11.6, 26.65], [1.16, 8.3, 39.17], [3.33, 10.42, 39.16], [1.17, 10.42, 37.33], [3.33, 8.29, 37.2], [1.17, 8.3, 35.21], [3.34, 10.42, 35.21], [1.16, 10.41, 33.21], [3.34, 8.3, 33.19], [1.19, 8.31, 31.14], [3.31, 10.41, 31.11], [1.06, 10.41, 28.96], [3.38, 8.25, 29.38], [1.16, 4.05, 39.17], [3.33, 6.17, 39.16], [1.17, 6.17, 37.33], [3.33, 4.05, 37.2], [1.17, 4.05, 35.21], [3.34, 6.17, 35.21], [1.17, 6.18, 33.24], [3.34, 4.05, 33.22], [1.15, 4.07, 31.18], [3.36, 6.17, 31.18], [1.19, 6.16, 29.04], [3.3, 4.05, 29.41], [1.16, 12.54, 39.17], [3.33, 1.92, 39.16], [1.17, 1.93, 37.33], [3.33, 12.54, 37.2], [1.17, 12.54, 35.21], [3.34, 1.92, 35.21], [1.17, 1.92, 33.25], [3.33, 12.53, 33.2], [1.15, 12.51, 31.15], [3.34, 1.94, 31.21], [1.2, 1.95, 29.1], [3.32, 12.58, 29.41]], "relaxed_positions_A": [[2.77, 4.19, 6.91], [3.74, 1.01, 6.91], [4.0, 5.56, 8.18], [2.51, 2.38, 8.18], [0.45, 3.32, 8.14], [1.73, 0.13, 8.14], [3.79, 1.05, 9.5], [2.72, 4.24, 9.5], [0.52, 5.33, 10.33], [1.65, 2.14, 10.33], [0.27, 0.84, 11.63], [1.89, 4.02, 11.63], [3.97, 3.05, 11.63], [2.54, 6.23, 11.64], [1.66, 2.13, 12.91], [0.51, 5.31, 12.91], [2.68, 4.24, 13.78], [3.83, 1.06, 13.78], [4.07, 5.54, 15.05], [2.44, 2.35, 15.05], [0.37, 3.32, 15.05], [1.8, 0.13, 15.05], [3.83, 1.06, 16.33], [2.68, 4.24, 16.33], [0.51, 5.31, 17.19], [1.66, 2.13, 17.19], [0.27, 0.83, 18.47], [1.9, 4.02, 18.47], [3.97, 3.05, 18.47], [2.54, 6.24, 18.47], [1.66, 2.13, 19.75], [0.51, 5.31, 19.75], [2.68, 4.24, 20.61], [3.83, 1.06, 20.61], [4.07, 5.53, 21.91], [2.44, 2.36, 21.92], [0.37, 3.32, 21.9], [1.79, 0.16, 21.89], [3.82, 1.07, 23.18], [2.7, 4.24, 23.21], [0.55, 5.33, 24.08], [1.62, 2.15, 24.08], [0.28, 0.78, 25.33], [1.88, 4.02, 25.42], [3.92, 3.06, 25.39], [2.61, 6.27, 25.37], [1.54, 2.09, 26.62], [0.64, 5.49, 26.65], [2.77, 10.56, 6.91], [3.74, 7.38, 6.91], [4.0, 11.93, 8.18], [2.51, 8.74, 8.18], [0.45, 9.69, 8.14], [1.73, 6.5, 8.14], [3.79, 7.42, 9.5], [2.72, 10.61, 9.5], [0.52, 11.7, 10.33], [1.65, 8.51, 10.33], [0.27, 7.21, 11.63], [1.89, 10.39, 11.63], [3.97, 9.42, 11.63], [2.54, 12.6, 11.64], [1.66, 8.5, 12.91], [0.51, 11.68, 12.91], [2.68, 10.61, 13.78], [3.83, 7.43, 13.78], [4.07, 11.91, 15.05], [2.44, 8.72, 15.05], [0.37, 9.69, 15.05], [1.8, 6.5, 15.05], [3.83, 7.43, 16.33], [2.68, 10.61, 16.33], [0.51, 11.68, 17.19], [1.66, 8.5, 17.19], [0.27, 7.2, 18.47], [1.9, 10.39, 18.47], [3.97, 9.42, 18.47], [2.54, 12.61, 18.47], [1.66, 8.5, 19.75], [0.51, 11.68, 19.75], [2.68, 10.61, 20.61], [3.83, 7.43, 20.61], [4.06, 11.92, 21.87], [2.45, 8.71, 21.87], [0.37, 9.7, 21.88], [1.8, 6.5, 21.89], [3.83, 7.42, 23.17], [2.66, 10.63, 23.11], [0.51, 11.69, 24.0], [1.65, 8.48, 23.99], [0.29, 7.25, 25.32], [1.89, 10.38, 25.2], [3.92, 9.44, 25.21], [2.57, 12.6, 25.29], [1.53, 8.69, 26.57], [0.65, 11.58, 26.57], [1.12, 8.27, 39.14], [3.29, 10.39, 39.13], [1.12, 10.4, 37.3], [3.29, 8.27, 37.17], [1.12, 8.28, 35.18], [3.29, 10.4, 35.18], [1.11, 10.39, 33.2], [3.29, 8.28, 33.18], [1.13, 8.29, 31.14], [3.25, 10.39, 31.11], [1.01, 10.39, 28.98], [3.32, 8.25, 29.4], [1.12, 4.03, 39.14], [3.29, 6.15, 39.13], [1.12, 6.15, 37.3], [3.29, 4.03, 37.17], [1.12, 4.03, 35.18], [3.29, 6.15, 35.18], [1.12, 6.16, 33.22], [3.29, 4.03, 33.2], [1.1, 4.04, 31.18], [3.3, 6.15, 31.18], [1.12, 6.11, 29.07], [3.25, 4.03, 29.4], [1.12, 12.52, 39.14], [3.29, 1.9, 39.13], [1.12, 1.91, 37.3], [3.29, 12.52, 37.17], [1.12, 12.52, 35.18], [3.29, 1.9, 35.18], [1.13, 1.9, 33.22], [3.29, 12.51, 33.18], [1.12, 12.49, 31.15], [3.32, 1.91, 31.19], [1.2, 1.92, 29.1], [3.28, 12.54, 29.4]], "largest_force_eV_per_A": 0.037}, "run_times": ["structure search with the learned potential PET-MAD and D3 (132 atoms): 280 s on 16 vCPUs (Intel Xeon).", "r²SCAN+rVV10 potentials and edges of a bulk crystal in our DFT code (16 atoms): 5 s on 16 vCPUs (AMD EPYC).", "HSE06 band edges of a bulk crystal in our DFT code (16 atoms): 9 s on 16 vCPUs (Intel Xeon).", "r²SCAN+rVV10 relaxation of a slab in our DFT code, 5 runs (36 to 132 atoms): 36 to 834 s each on 16 vCPUs (AMD EPYC, Intel Xeon).", "r²SCAN+rVV10 single point of a slab in our DFT code, 2 runs (132 atoms): 316 to 473 s each on 60 vCPUs (Intel Xeon).", "r²SCAN+rVV10 single point of a slab in our DFT code, 3 runs (36 to 96 atoms): 25 to 207 s each on 16 vCPUs (AMD EPYC, Intel Xeon)."]}